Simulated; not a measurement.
{"material": "C2/m AlNbO₄(001) on Pnma MoO₃(100)", "family": "junctions of semiconductors and insulators", "design": {"substrate": "MoO3", "film": "AlNbO4", "fit": 1}, "method": "One abrupt interface between two stoichiometric slabs in vacuum, at 0 K, with the film strained to the substrate. Indices are on the axes of each space group's standard setting. Each crystal was relaxed beforehand in r²SCAN+rVV10 in VASP. The learned potential PET-MAD ranked its faces and endings, and with D3 chose the arrangement, and but for magnetic metals and some other magnets set the film's thinning and inner displacements and each slab's far face, which DFT holds as they are. r²SCAN+rVV10 in our DFT code (PAW, 480 eV, dipole correction) relaxed up to 6 Å on each side of the interface, and the same atoms of each slab alone, for up to three pairs of endings. The values are those of the pair with the highest work of separation less the cost of its two cuts, which is the potential's less what the bare slabs gain in DFT. Band edges are those of the unstrained bulk crystals in HSE06, plus any spin–orbit shift from r²SCAN in VASP, lined up by the atoms' potentials in each slab's middle, and followed to the interface along any field there.", "check_against_measurements": {"summary": "The valence offsets were compared with published measurements on 103 pairs, whatever face was measured, and the conduction offsets on 40, many of them derived from measured gaps. They were 0.91 and 0.93 eV off (root mean square). Half of the valence offsets were within 0.38 eV, but 19 missed by over 1 eV, and the worst by 3.9 eV. Sorted afterwards, those with a face that is said to be made neutral by a partly filled plane, or with a warning of a field, did no better than predicting no change, and those with a gap of over 6 eV were about 1.2 eV off. The work and the dipole are unchecked. About a fifth of the library was added after this comparison: most of its magnets, ordered alloys and semimetals, every crystal of over 24 atoms, and those with Pr, Nd or a noble gas.", "properties": {"valence offset": {"bar": "missed, with a mean error in a change of 0.92 eV, against a bar of 0.35 and 1.76 for predicting no change", "least_change_taken_as_resolved": "0.95 eV"}, "conduction offset": {"bar": "missed, with a mean error in a change of 0.70 eV, against a bar of 0.35 and 1.42 for predicting no change", "least_change_taken_as_resolved": "0.95 eV"}}}, "known_limit": "Our DFT code often warns that a k-mesh, which is shifted off Γ, lacks the crystal's symmetry. For 107 bulk crystals with that warning, the HSE06 gaps were within 0.1 eV of VASP's. Its effect on the slabs is untested.", "warnings": ["Nothing tests how far the two crystals would react in time, or whether this interface could be grown. Other faces, endings or oxygen contents can give very different values."], "substrate": {"formula": "MoO3", "space_group": "Pnma", "lattice_lengths_A": [13.616, 3.687, 3.901], "face": "(100)", "cells_in_the_ending": 1, "outer_planes_before_relaxing": "O, MoO at 1.8 Å, O at 2.2 Å", "on_the_relaxed_bare_face": "each element's outermost atom lies at a depth of 0.0 Å for O and 1.7 Å for Mo", "hse06_gap_eV": 3.2, "r2scan_rvv10_gap_without_spin_orbit_coupling_eV": 2.25, "spin_orbit_coupling_included": true, "bare_ionisation_energy_eV": 9.53, "bare_electron_affinity_eV": 6.33}, "film": {"formula": "AlNbO4", "space_group": "C2/m", "lattice_lengths_A": [12.107, 3.755, 6.469], "face": "(001)", "cells_in_the_ending": 1, "outer_planes_before_relaxing": "AlO₂, NbO at 0.5 Å, O at 2.1 Å, O at 2.4 Å", "on_the_relaxed_bare_face": "each element's outermost atom lies at a depth of 0.0 Å for O, 0.5 Å for Al and 0.8 Å for Nb", "note": "The lattice lengths are the unstrained crystal's, and the bare levels the strained film's.", "hse06_gap_eV": 5.12, "r2scan_rvv10_gap_without_spin_orbit_coupling_eV": 4.04, "spin_orbit_coupling_included": true, "bare_ionisation_energy_eV": 8.48, "bare_electron_affinity_eV": 3.37}, "fit": "2 cells of AlNbO₄(001) on 3 of MoO₃(100), with [010] along [010], in 43.2 Å² and 144 atoms; the film is strained by −1.8% and −3.3% in the plane and +2.0% along its normal", "values": {"valence_offset_eV": 1.37, "conduction_offset_eV": 3.28, "work_of_separation_J_per_m2": 0.29, "shortest_distance_across_A": 2.38, "interface_dipole_eV": 0.32, "alignment": "staggered (type II), with the lower conduction edge in MoO₃ and the higher valence edge in AlNbO₄"}, "standard_errors": {}, "definitions": {"valence_offset_eV": "The film's valence edge less the substrate's.", "conduction_offset_eV": "The film's conduction edge less the substrate's.", "work_of_separation_J_per_m2": "The energy to part the interface into two relaxed slabs, with the film still strained.", "shortest_distance_across_A": "The shortest distance between an atom of the substrate and one of the film.", "interface_dipole_eV": "How far joining raises the film's levels against the substrate's, from where a common vacuum level puts them."}, "search": ["the learned potential PET-MAD, with D3's dispersion, relaxed 32 placings, and has a work of separation of 0.34 J/m² for this one", "MoO₃ ends, before relaxing and in one cell of its face, in O, MoO at 1.8 Å, O at 2.2 Å", "AlNbO₄ ends, before relaxing and in one cell of its face, in AlO₂, NbO at 0.5 Å, O at 2.1 Å, O at 2.4 Å"], "other_endings": [], "bonding": "shortest distance across 2.38 Å (Al–O, the film's atom first); contacts within 1.17 times their covalent radii and 0.7 Å of both atoms' shortest: none", "structure": {"cell_A": [[3.687, 0.0, 0.0], [0.0, 11.704, 0.0], [0.0, 0.0, 53.76]], "symbols": "O Mo O O O O Mo O O Mo O O O O Mo O O Mo O O O O Mo O O Mo O O O O Mo O O Mo O O O O Mo O O Mo O O O O Mo O O Mo O O O O Mo O O Mo O O O O Mo O O Mo O O O O Mo O O O Al O Nb O O Nb O Al O O O O Al O Nb O O Nb O Al O O O O Al O Nb O O Nb O Al O O O O Al O Nb O O Nb O Al O O O O Al O Nb O O Nb O Al O O O O Al O Nb O O Nb O Al O O", "substrate_atoms": 72, "positions_from_the_learned_potential_A": [[0.92, 0.11, 7.27], [0.92, 0.28, 8.92], [0.92, 2.02, 9.14], [2.76, 11.69, 9.46], [0.92, 3.9, 11.3], [2.76, 1.88, 11.6], [2.76, 3.61, 11.83], [2.77, 3.77, 13.49], [0.92, 1.82, 14.09], [0.92, 1.65, 15.75], [0.92, 3.82, 15.98], [2.77, 1.95, 16.28], [0.92, 1.95, 18.1], [2.77, 0.08, 18.41], [2.77, 2.25, 18.63], [2.77, 2.08, 20.3], [0.92, 0.13, 20.9], [0.92, 0.28, 22.55], [0.92, 2.01, 22.8], [2.76, 11.69, 23.1], [0.92, 3.89, 24.9], [2.77, 1.85, 25.29], [2.77, 3.6, 25.42], [2.77, 3.84, 27.07], [0.92, 4.01, 7.27], [0.92, 4.18, 8.92], [0.92, 5.92, 9.14], [2.76, 3.89, 9.46], [0.92, 7.8, 11.3], [2.76, 5.78, 11.6], [2.76, 7.51, 11.83], [2.77, 7.67, 13.49], [0.92, 5.72, 14.09], [0.92, 5.55, 15.75], [0.92, 7.72, 15.98], [2.77, 5.85, 16.28], [0.92, 5.85, 18.1], [2.77, 3.98, 18.41], [2.77, 6.15, 18.63], [2.77, 5.99, 20.3], [0.92, 4.04, 20.9], [0.92, 4.19, 22.55], [0.92, 5.92, 22.79], [2.76, 3.89, 23.09], [0.92, 7.82, 24.94], [2.76, 5.78, 25.2], [2.77, 7.5, 25.44], [2.76, 7.64, 27.11], [0.92, 7.92, 7.27], [0.92, 8.09, 8.92], [0.92, 9.82, 9.14], [2.76, 7.79, 9.46], [0.92, 0.0, 11.3], [2.76, 9.68, 11.6], [2.76, 11.41, 11.83], [2.77, 11.57, 13.49], [0.92, 9.62, 14.09], [0.92, 9.45, 15.75], [0.92, 11.62, 15.98], [2.77, 9.75, 16.28], [0.92, 9.75, 18.1], [2.77, 7.89, 18.41], [2.77, 10.05, 18.63], [2.77, 9.89, 20.3], [0.92, 7.94, 20.9], [0.92, 8.09, 22.56], [0.92, 9.82, 22.81], [2.76, 7.81, 23.12], [0.92, 11.7, 25.06], [2.77, 9.71, 25.35], [2.76, 11.43, 25.59], [2.76, 11.6, 27.28], [2.76, 1.96, 46.49], [0.92, 11.54, 46.28], [2.76, 0.23, 46.04], [2.76, 10.0, 46.18], [2.76, 3.64, 45.74], [2.76, 0.33, 44.25], [2.76, 3.47, 43.94], [2.76, 0.16, 42.46], [0.92, 11.36, 42.21], [2.76, 3.61, 42.09], [2.76, 9.78, 41.86], [2.77, 1.86, 41.79], [2.76, 11.68, 40.12], [2.76, 3.74, 40.06], [2.76, 9.92, 39.84], [0.92, 2.17, 39.68], [2.76, 1.67, 39.41], [2.76, 10.09, 38.0], [2.76, 1.51, 37.62], [2.77, 9.94, 36.21], [2.76, 3.59, 35.95], [2.76, 1.69, 35.78], [0.92, 2.02, 35.57], [2.77, 11.63, 35.5], [2.76, 9.76, 33.82], [2.76, 1.83, 33.78], [0.92, 2.14, 33.54], [0.92, 0.25, 33.4], [2.76, 11.45, 33.09], [0.92, 2.32, 31.71], [2.76, 11.31, 31.32], [0.92, 2.13, 29.92], [2.76, 1.66, 29.46], [2.76, 11.42, 29.44], [0.92, 0.11, 29.35], [0.92, 3.79, 29.18], [0.92, 7.82, 46.49], [2.76, 5.68, 46.28], [0.92, 6.08, 46.04], [0.92, 4.14, 46.18], [0.92, 9.49, 45.74], [0.92, 6.18, 44.25], [0.92, 9.32, 43.94], [0.92, 6.01, 42.46], [2.76, 5.5, 42.21], [0.92, 9.47, 42.09], [0.92, 3.93, 41.86], [0.92, 7.71, 41.79], [0.92, 5.83, 40.12], [0.92, 9.59, 40.06], [0.92, 4.07, 39.84], [2.76, 8.02, 39.68], [0.92, 7.52, 39.41], [0.92, 4.24, 38.0], [0.92, 7.37, 37.62], [0.92, 4.09, 36.21], [0.92, 9.44, 35.95], [0.92, 7.54, 35.78], [2.76, 7.87, 35.57], [0.92, 5.78, 35.5], [0.92, 3.9, 33.88], [0.92, 7.68, 33.77], [2.76, 8.0, 33.5], [2.76, 6.11, 33.43], [0.92, 5.6, 33.18], [2.76, 8.13, 31.66], [0.92, 5.4, 31.41], [2.76, 7.96, 29.86], [0.92, 7.43, 29.45], [0.92, 5.52, 29.62], [2.76, 5.88, 29.42], [2.76, 9.65, 29.18]], "relaxed_positions_A": [[0.92, 0.11, 7.27], [0.92, 0.28, 8.92], [0.92, 2.02, 9.14], [2.76, 11.69, 9.46], [0.92, 3.9, 11.3], [2.76, 1.88, 11.6], [2.76, 3.61, 11.83], [2.77, 3.77, 13.49], [0.92, 1.82, 14.09], [0.92, 1.65, 15.75], [0.92, 3.82, 15.98], [2.77, 1.95, 16.28], [0.92, 1.95, 18.1], [2.77, 0.08, 18.41], [2.77, 2.25, 18.63], [2.77, 2.08, 20.3], [0.92, 0.13, 20.9], [0.92, 0.3, 22.56], [0.92, 2.03, 22.78], [2.76, 11.7, 23.1], [0.92, 3.9, 24.89], [2.77, 1.86, 25.21], [2.76, 3.6, 25.43], [2.76, 3.77, 27.07], [0.92, 4.01, 7.27], [0.92, 4.18, 8.92], [0.92, 5.92, 9.14], [2.76, 3.89, 9.46], [0.92, 7.8, 11.3], [2.76, 5.78, 11.6], [2.76, 7.51, 11.83], [2.77, 7.67, 13.49], [0.92, 5.72, 14.09], [0.92, 5.55, 15.75], [0.92, 7.72, 15.98], [2.77, 5.85, 16.28], [0.92, 5.85, 18.1], [2.77, 3.98, 18.41], [2.77, 6.15, 18.63], [2.77, 5.99, 20.3], [0.92, 4.04, 20.9], [0.92, 4.21, 22.56], [0.92, 5.94, 22.78], [2.76, 3.91, 23.07], [0.92, 7.81, 24.92], [2.76, 5.78, 25.22], [2.76, 7.51, 25.44], [2.76, 7.66, 27.11], [0.92, 7.92, 7.27], [0.92, 8.09, 8.92], [0.92, 9.82, 9.14], [2.76, 7.79, 9.46], [0.92, 0.0, 11.3], [2.76, 9.68, 11.6], [2.76, 11.41, 11.83], [2.77, 11.57, 13.49], [0.92, 9.62, 14.09], [0.92, 9.45, 15.75], [0.92, 11.62, 15.98], [2.77, 9.75, 16.28], [0.92, 9.75, 18.1], [2.77, 7.89, 18.41], [2.77, 10.05, 18.63], [2.77, 9.89, 20.3], [0.92, 7.94, 20.9], [0.92, 8.1, 22.56], [0.92, 9.83, 22.79], [2.76, 7.81, 23.09], [0.92, 11.7, 24.93], [2.76, 9.69, 25.26], [2.76, 11.42, 25.47], [2.76, 11.61, 27.13], [2.76, 1.96, 46.48], [0.92, 11.53, 46.27], [2.76, 0.23, 46.03], [2.76, 10.0, 46.17], [2.76, 3.64, 45.72], [2.76, 0.33, 44.23], [2.76, 3.47, 43.93], [2.76, 0.16, 42.45], [0.92, 11.36, 42.2], [2.76, 3.61, 42.07], [2.76, 9.78, 41.84], [2.76, 1.86, 41.77], [2.76, 11.68, 40.11], [2.76, 3.74, 40.04], [2.76, 9.92, 39.83], [0.92, 2.16, 39.67], [2.76, 1.67, 39.4], [2.76, 10.09, 37.99], [2.76, 1.51, 37.61], [2.76, 9.94, 36.2], [2.76, 3.59, 35.94], [2.76, 1.69, 35.77], [0.92, 2.02, 35.56], [2.76, 11.63, 35.49], [2.76, 9.75, 33.81], [2.76, 1.82, 33.75], [0.92, 2.14, 33.54], [0.92, 0.25, 33.4], [2.76, 11.46, 33.12], [0.92, 2.3, 31.69], [2.76, 11.31, 31.34], [0.92, 2.12, 29.91], [2.76, 1.64, 29.45], [2.76, 11.41, 29.51], [0.92, 0.1, 29.33], [0.92, 3.79, 29.13], [0.92, 7.82, 46.48], [2.76, 5.68, 46.27], [0.92, 6.08, 46.03], [0.92, 4.14, 46.17], [0.92, 9.49, 45.72], [0.92, 6.18, 44.23], [0.92, 9.32, 43.93], [0.92, 6.01, 42.45], [2.76, 5.5, 42.2], [0.92, 9.47, 42.07], [0.92, 3.93, 41.84], [0.92, 7.71, 41.77], [0.92, 5.83, 40.11], [0.92, 9.59, 40.04], [0.92, 4.07, 39.83], [2.76, 8.02, 39.67], [0.92, 7.52, 39.4], [0.92, 4.24, 37.99], [0.92, 7.37, 37.61], [0.92, 4.09, 36.2], [0.92, 9.44, 35.94], [0.92, 7.54, 35.77], [2.76, 7.87, 35.56], [0.92, 5.78, 35.49], [0.92, 3.89, 33.85], [0.92, 7.68, 33.75], [2.76, 8.0, 33.51], [2.76, 6.11, 33.41], [0.92, 5.6, 33.17], [2.76, 8.12, 31.64], [0.92, 5.4, 31.39], [2.76, 7.96, 29.85], [0.92, 7.44, 29.43], [0.92, 5.52, 29.61], [2.76, 5.89, 29.37], [2.76, 9.65, 29.13]], "largest_force_eV_per_A": 0.05}, "notes_on_the_results": {"warnings": ["In the slab of AlNbO₄, the elements' potentials have shifted from the bulk's by amounts that differ by 0.27 eV, and their mean places its edges."]}, "run_times": ["structure search with the learned potential PET-MAD and D3 (144 atoms): 304 s on 16 vCPUs (Intel Xeon).", "r²SCAN+rVV10 potentials and edges of a bulk crystal in our DFT code, 2 runs (12 to 16 atoms): 6 s each on 16 vCPUs (AMD EPYC).", "HSE06 band edges of a bulk crystal in our DFT code, 2 runs (12 to 16 atoms): 10 to 13 s each on 16 vCPUs (AMD EPYC, Intel Xeon).", "r²SCAN+rVV10 relaxation of a slab in our DFT code, 3 runs (72 to 144 atoms): 34 to 226 s each on 16 vCPUs (AMD EPYC).", "r²SCAN+rVV10 single point of a slab in our DFT code, 3 runs (72 to 144 atoms): 20 to 83 s each on 16 vCPUs (AMD EPYC)."]}